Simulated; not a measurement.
{"property": "ideal shear strength", "host": "GaAs", "host_structure": "zinc-blende", "load": "shear on (1 1 1) along [1 1 -2]", "guest": "Ge on 1 of 8 Ga sites", "cell": "Ga7GeAs8", "series": ["The ideal strength of zinc-blende GaAs in shear on (1 1 1) along [1 1 -2], with a guest on 1 of 8 Ga sites", "The ideal strength of zinc-blende GaAs in shear on (1 1 1) along [1 1 -2], by its share of Ge on Ga sites"], "definition": "The crystal's (1 1 1) planes, whose normal is z, are sheared evenly towards [1 1 -2], which is x, with its atoms and the other five stresses relaxed. The guests form an ordered, neutral superlattice, whether or not so much would dissolve. Its planes of guests can set the peak, so a random solution's strength may be quite different. The ideal strength is the first peak of the true stress against the engineering strain, along a path that keeps the cell's periodicity and the symmetry that the load leaves. It is an upper bound for a crystal with no defects, and real ones usually fail far below it.", "method": "r²SCAN, PBEsol and RPBE each relaxed the crystal and followed its own path, in VASP 6.6.1 (a patched build), in a cell of 16 atoms with 216 k-points and Gaussian smearing of 0.1 eV. All values are from plane waves to 600 eV and the PAW datasets Ga_h, Ge_d_GW and As_d. Stresses were corrected for the basis's Pulay stress. An optimiser of ours relaxed whatever the load's symmetry leaves free, until what was left should change the stress by about 1% or 0.02 GPa, though a point, even the peak, can be some 6% high where the crystal is about to give way. The highest point was then nudged, within that symmetry, and relaxed again more tightly. A fall of under 2% or 0.1 GPa isn't counted as a peak. The peak is the highest calculated point, so its strain can be off by half a step, and its stress can be about 2% low. HSE06 is a single point at r²SCAN's peak, on 8 k-points. Its stress is the slope of its energy along that path, with r²SCAN's change to the finer mesh added, so it only estimates its own peak. The runs had no spin, and at the highest stress a start from parallel moments found no lower state. With no load, the cell was also relaxed from a shake, which found nothing over 0.015 eV lower. It was then relaxed with each unlike bond of the guest pulled open by 1 Å, which found nothing over 0.01 eV lower. The pure host's path, on its own usual k-mesh, was tested near its highest stress, and further back if it was unstable there. The test took the phonons by finite displacements (Phonopy), at the 16 wavevectors of a supercell of 32 atoms with 64 k-points, and long waves in every direction from the elastic constants under that stress. It misses instabilities at other wavevectors, and any that has healed by that strain. Wavevectors are in the conventional cell's reciprocal vectors. Gaps are those on the k-mesh. There is no spin–orbit coupling, zero-point motion or temperature.", "known_errors": "Values of this sort haven't been checked against measurements. In a sample of cases, a finer k-mesh with less smearing moved most peaks by under 1%, but several metals' by up to 7%. Where a curve pauses, the mesh can also decide whether that pause counts as the first peak, and so change the value severalfold. Single points in a second code, our DFT code, on the same structures gave most peak stresses within 2%, and all over 1 GPa within 6%. Where PBEsol's peak was estimated in the same way as HSE06's, as a test, it missed that functional's own by 1% at the median, but by over 10% in a few cases. With free carriers the first slope is less certain than the peak. On the finer mesh with less smearing it rose by 6% with B in Si, though it didn't move with Si in AlN.", "doubts": ["Some of these results are doubtful; see the notes after them."], "peak_stress_GPa": {"r2SCAN": 5.7, "PBEsol": 4.1, "RPBE": 4.55, "HSE06": 6.04}, "agreement": "The methods span 1.94 GPa, or 38% of their mean size.", "strain_at_the_peak_percent": {"r2SCAN": 45.5, "PBEsol": 33.4, "RPBE": 38.5}, "how_the_path_ends": {"r2SCAN, PBEsol and RPBE": "The stress passes through a smooth peak."}, "earlier_instability": "Whether a distortion that the path forbids sets in earlier wasn't tested. In r²SCAN, in the pure host, no tested phonon or long wave is clearly unstable at a strain of 28.0%, where the stress is 97% of its highest.", "pure_host_peak_stress_on_the_same_k_points_GPa": {"r2SCAN": 6.35, "PBEsol": 5.04, "RPBE": 5.3}, "change_from_the_pure_host_percent": {"r2SCAN": -10.3, "PBEsol": -18.7, "RPBE": -14.2}, "agreement_on_the_change": "The methods agree on the sign. They span 8.4 percentage points, or 58% of their mean size.", "unstrained_crystal": {"space_group": "F-43m (216)", "conventional_cell_to_which_the_indices_refer_as_a_mean_over_the_supercell": {"r2SCAN": {"a_ang": 5.705}, "PBEsol": {"a_ang": 5.695}, "RPBE": {"a_ang": 5.846}}, "volume_that_the_guest_adds_good_to_about_1_r2SCAN_ang3": 6.9, "structure_r2SCAN": {"cell_ang": [[-2.329, 4.034, 6.588], [-2.329, -4.034, 6.588], [4.658, 0.0, 6.588]], "atoms_ang": ["As 0.000 0.000 2.513", "Ga 2.336 0.000 3.289", "As 2.289 0.000 5.750", "Ga -1.168 -2.023 3.289", "As -1.144 -1.982 5.750", "Ga 1.168 -2.023 6.593", "As 1.163 -2.015 9.059", "Ga -1.168 2.023 3.289", "As -1.144 1.982 5.750", "Ga 1.168 2.023 6.593", "As 1.163 2.015 9.059", "Ga -2.336 0.000 6.593", "As -2.327 0.000 9.059", "Ga 0.000 0.000 9.882", "As 0.000 0.000 12.350", "Ge 0.000 0.000 0.000"]}}, "path_r2SCAN": {"columns": ["strain_percent", "stress_GPa", "energy_meV_per_atom", "volume_change_percent", "strain_along_z_percent", "the_Ga–As_bond_that_stretches_most_ang", "gap_eV"], "rows": ["0.0 | 0.0 | 0.0 | 0.0 | 0.0 | 2.462 | 0.0", "1.4 | 0.36 | 0.4 | 0.0 | 0.0 | 2.464 | 0.0", "3.5 | 0.83 | 2.2 | -0.1 | 0.1 | 2.469 | 0.0", "7.0 | 1.47 | 8.1 | -0.4 | 0.5 | 2.478 | 0.0", "10.5 | 2.08 | 17.1 | -0.8 | 0.7 | 2.487 | 0.0", "14.0 | 2.7 | 29.3 | -1.2 | 0.8 | 2.496 | 0.0", "17.5 | 3.32 | 44.7 | -1.7 | 0.7 | 2.505 | 0.0", "21.0 | 3.92 | 63.4 | -2.2 | 0.6 | 2.514 | 0.0", "24.5 | 4.42 | 84.9 | -2.7 | 0.4 | 2.525 | 0.0", "28.0 | 4.83 | 108.9 | -3.3 | 0.2 | 2.535 | 0.0", "31.5 | 5.17 | 134.8 | -3.9 | -0.2 | 2.547 | 0.0", "35.0 | 5.4 | 162.3 | -4.6 | -0.5 | 2.559 | 0.0", "38.5 | 5.57 | 190.8 | -5.4 | -0.9 | 2.57 | 0.0", "42.0 | 5.62 | 220.2 | -6.3 | -1.5 | 2.575 | 0.0", "45.5 | 5.7 | 249.8 | -7.3 | -2.1 | 2.586 | 0.0", "49.0 | 5.58 | 278.5 | -8.4 | -2.7 | 2.595 | 0.0"]}, "path_PBEsol_strain_percent_and_stress_GPa": "0.0 0.0; 1.4 0.32; 3.5 0.72; 7.0 1.34; 10.5 1.86; 14.0 2.36; 17.5 2.84; 21.0 3.29; 24.5 3.65; 28.0 3.94; 31.5 4.09; 33.4 4.1; 35.0 4.09; 38.5 3.94", "path_RPBE_strain_percent_and_stress_GPa": "0.0 0.0; 1.4 0.34; 3.5 0.82; 7.0 1.54; 10.5 2.16; 14.0 2.66; 17.5 3.1; 21.0 3.5; 24.5 3.86; 28.0 4.14; 31.5 4.36; 35.0 4.51; 38.5 4.55; 42.0 4.51; 45.5 4.49; 49.0 4.2", "at_the_highest_stress_r2SCAN": {"space_group": "Cm (8)", "stresses_xx_yy_zz_yz_xz_xy_GPa_tension_positive": [0.01, 0.01, 0.0, 0.0, 5.7, 0.0], "bonds_in_the_cell_with_their_lengths_unstrained_and_here_ang": ["2 Ga–As: 2.46 to 2.59", "2 Ga–As: 2.46 to 2.58", "1 Ga–As: 2.47 to 2.59", "2 Ga–As: 2.46 to 2.57", "1 Ga–As: 2.47 to 2.58", "1 Ga–As: 2.47 to 2.56", "3 Ga–As: 2.47 to 2.55", "5 more sets", "2 Ge–As: 2.51 to 2.48", "4 Ga–As: 2.47 to 2.44", "4 Ga–As: 2.47 to 2.43"], "structure": {"cell_ang": [[0.862, 4.168, 6.448], [0.862, -4.168, 6.448], [7.269, 0.0, 6.448]], "atoms_ang": ["As 1.178 0.000 2.376", "Ga 3.573 0.000 3.317", "As 4.772 0.000 5.596", "Ga 0.346 -2.123 3.289", "As 1.644 -2.124 5.526", "Ga 4.010 -2.129 6.555", "As 5.256 -2.091 8.784", "Ga 0.346 2.123 3.289", "As 1.644 2.124 5.526", "Ga 4.010 2.129 6.555", "As 5.256 2.091 8.784", "Ga 0.818 0.000 6.505", "As 2.068 0.000 8.735", "Ga 4.441 0.000 9.747", "As 5.728 0.000 11.990", "Ge -0.128 0.000 0.140"]}}, "gaps_there_on_HSE06's_mesh_eV": {"HSE06": 0.0, "r2SCAN": 0.0}, "notes_on_the_results": {"doubts": ["HSE06's estimate is rough, since on its coarser k-mesh the same estimate of r²SCAN's own stress is 18% off.", "The peak is far out, so a distortion that the path forbids may well set in much earlier."]}, "run_times": ["r²SCAN relaxation of the crystal, in VASP, 2 runs (2 atoms): 92 to 220 s each on 16 vCPUs (AMD EPYC).", "r²SCAN relaxations of the crystal with its guest, in VASP (16 atoms): 2,235 s on 32 vCPUs (AMD EPYC).", "r²SCAN relaxation of the crystal, in VASP (16 atoms): 7,947 s on 32 vCPUs (Intel Xeon).", "r²SCAN relaxations along the path, in VASP, 16 runs (16 atoms): 1,419 to 9,491 s each on 32 vCPUs (AMD EPYC, Intel Xeon).", "r²SCAN relaxations along the path, in VASP, 9 runs (2 atoms): 674 to 1,684 s each on 16 vCPUs (AMD EPYC).", "r²SCAN phonons and stiffness of the unstrained crystal, in VASP (32 atoms): 3,883 s on 32 vCPUs (AMD EPYC).", "r²SCAN phonons and stiffness of the strained crystal, in VASP (32 atoms): 16,834 s on 32 vCPUs (AMD EPYC).", "r²SCAN single point at the peak, and a trial of moments, in VASP (16 atoms): 3,877 s on 32 vCPUs (Intel Xeon).", "HSE06 single point at the peak, in VASP (16 atoms): 3,079 s on 32 vCPUs (AMD EPYC).", "r²SCAN single point at the peak, in VASP (16 atoms): 536 s on 32 vCPUs (AMD EPYC).", "PBEsol relaxation of the crystal, in VASP (16 atoms): 168 s on 32 vCPUs (AMD EPYC).", "PBEsol relaxations along the path, in VASP, 5 runs (16 atoms): 811 to 1,376 s each on 32 vCPUs (AMD EPYC, Intel Xeon).", "PBEsol relaxation of the crystal, in VASP (2 atoms): 13 s on 16 vCPUs (AMD EPYC).", "PBEsol relaxations along the path, in VASP (2 atoms): 571 s on 16 vCPUs (AMD EPYC).", "RPBE relaxation of the crystal, in VASP (16 atoms): 230 s on 32 vCPUs (Intel Xeon).", "RPBE relaxations along the path, in VASP, 5 runs (16 atoms): 1,238 to 1,583 s each on 32 vCPUs (AMD EPYC, Intel Xeon).", "RPBE relaxation of the crystal, in VASP (2 atoms): 30 s on 16 vCPUs (AMD EPYC).", "RPBE relaxations along the path, in VASP (2 atoms): 781 s on 16 vCPUs (AMD EPYC)."]}